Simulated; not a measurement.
{"series": "Ordered monolayers: R = 1H,1H,2H,2H-perfluorodecyl; bare Cu(111); 3.04 molecules per nm²", "what_changes": "the head", "about": "These values are gathered from the members' own records, and the series may have further members that aren't given here. A pair of members is compared in the methods that have both. The methods disagree on it if two put it in opposite orders, each by more than any stated margin, and it's otherwise too close to tell if one is within that margin. Signs are counted likewise. A percentage is null where the mean size is within the margin. Agreement between methods doesn't show that they're right.", "quantities": [{"quantity": "the energy of the equation, per molecule, in eV", "methods_and_checks": ["Plane-wave PAW DFT in VASP 6.6.1, at 0 K with no vibrations. rev-vdW-DF2 relaxed the structures, and r²SCAN+rVV10, optB88-vdW and BEEF-vdW are single points on those. These calculations missed our marks against measured monolayers, as their changes of work function are off by 69 to 87%, mostly too negative, and their energies are unchecked. A second, harder search of 55 random layers found a packing over 0.1 eV lower for 3 of them, by up to 0.3 eV (16%). It moved their changes of work function, which depend strongly on the packing, by about 0.14 eV (12%) on average, and by up to 1.6 eV."], "members": [{"member": "R–COOH → RCOO* + ½ H₂", "rev-vdW-DF2": -1.2, "r²SCAN+rVV10": -1.56, "optB88-vdW": -1.76, "BEEF-vdW": -1.25}, {"member": "R–C≡CH → RCC* + ½ H₂", "rev-vdW-DF2": -1.31, "r²SCAN+rVV10": -1.84, "optB88-vdW": -1.76, "BEEF-vdW": -1.01}, {"member": "R–NH₂ → RNH₂*", "rev-vdW-DF2": -1.37, "r²SCAN+rVV10": -1.74, "optB88-vdW": -1.9, "BEEF-vdW": -1.23}, {"member": "R–OH → RO* + ½ H₂", "rev-vdW-DF2": -0.88, "r²SCAN+rVV10": -1.28, "optB88-vdW": -1.44, "BEEF-vdW": -0.79}, {"member": "R–PO(OH)₂ → RPO₃* + H₂", "rev-vdW-DF2": -1.22, "r²SCAN+rVV10": -1.71, "optB88-vdW": -1.82, "BEEF-vdW": -1.07}, {"member": "R–PO(OH)₂ → RPO₃H* + ½ H₂", "rev-vdW-DF2": -1.84, "r²SCAN+rVV10": -2.27, "optB88-vdW": -2.39, "BEEF-vdW": -1.65}, {"member": "R–SH → RS* + ½ H₂", "rev-vdW-DF2": -1.81, "r²SCAN+rVV10": -2.24, "optB88-vdW": -2.32, "BEEF-vdW": -1.64}, {"member": "R–SO₃H → RSO₃* + ½ H₂", "rev-vdW-DF2": -1.6, "r²SCAN+rVV10": -2.1, "optB88-vdW": -2.19, "BEEF-vdW": -1.53}], "agreement": {"margin": 0.1, "all methods": {"on_each_member's_sign": {"agree": 8, "disagree": 0}, "on_each_pair's_order": {"agree": 21, "disagree": 2, "too_close_to_tell": 5}}, "r²SCAN+rVV10 against rev-vdW-DF2": {"on_each_member's_sign": {"agree": 8, "disagree": 0}, "on_each_pair's_order": {"agree": 23, "disagree": 0, "too_close_to_tell": 5}, "mean_difference": -0.439, "mean_absolute_difference_as_percent_of_the_mean_size": 31.3, "mean_absolute_difference_in_changes_between_members_as_percent_of_their_mean_size": 19.2}, "optB88-vdW against rev-vdW-DF2": {"on_each_member's_sign": {"agree": 8, "disagree": 0}, "on_each_pair's_order": {"agree": 22, "disagree": 0, "too_close_to_tell": 6}, "mean_difference": -0.544, "mean_absolute_difference_as_percent_of_the_mean_size": 38.7, "mean_absolute_difference_in_changes_between_members_as_percent_of_their_mean_size": 14.1}, "BEEF-vdW against rev-vdW-DF2": {"on_each_member's_sign": {"agree": 8, "disagree": 0}, "on_each_pair's_order": {"agree": 22, "disagree": 1, "too_close_to_tell": 5}, "mean_difference": 0.133, "mean_absolute_difference_as_percent_of_the_mean_size": 10.3, "mean_absolute_difference_in_changes_between_members_as_percent_of_their_mean_size": 30.1}}}, {"quantity": "the change of work function, in eV", "methods_and_checks": ["Plane-wave PAW DFT in VASP 6.6.1, at 0 K with no vibrations. rev-vdW-DF2 relaxed the structures, and r²SCAN+rVV10, optB88-vdW and BEEF-vdW are single points on those. These calculations missed our marks against measured monolayers, as their changes of work function are off by 69 to 87%, mostly too negative, and their energies are unchecked. A second, harder search of 55 random layers found a packing over 0.1 eV lower for 3 of them, by up to 0.3 eV (16%). It moved their changes of work function, which depend strongly on the packing, by about 0.14 eV (12%) on average, and by up to 1.6 eV."], "members": [{"member": "R–COOH → RCOO* + ½ H₂", "rev-vdW-DF2": 0.87, "r²SCAN+rVV10": 0.83, "optB88-vdW": 0.89, "BEEF-vdW": 1.03}, {"member": "R–C≡CH → RCC* + ½ H₂", "rev-vdW-DF2": -0.42, "r²SCAN+rVV10": -0.47, "optB88-vdW": -0.38, "BEEF-vdW": -0.31}, {"member": "R–NH₂ → RNH₂*", "rev-vdW-DF2": -1.2, "r²SCAN+rVV10": -1.25, "optB88-vdW": -1.17, "BEEF-vdW": -1.12}, {"member": "R–OH → RO* + ½ H₂", "rev-vdW-DF2": -0.21, "r²SCAN+rVV10": -0.22, "optB88-vdW": -0.17, "BEEF-vdW": -0.08}, {"member": "R–PO(OH)₂ → RPO₃* + H₂", "rev-vdW-DF2": 1.21, "r²SCAN+rVV10": 1.23, "optB88-vdW": 1.29, "BEEF-vdW": 1.41}, {"member": "R–PO(OH)₂ → RPO₃H* + ½ H₂", "rev-vdW-DF2": 0.15, "r²SCAN+rVV10": 0.11, "optB88-vdW": 0.22, "BEEF-vdW": 0.34}, {"member": "R–SH → RS* + ½ H₂", "rev-vdW-DF2": 0.07, "r²SCAN+rVV10": 0.05, "optB88-vdW": 0.12, "BEEF-vdW": 0.21}, {"member": "R–SO₃H → RSO₃* + ½ H₂", "rev-vdW-DF2": -0.01, "r²SCAN+rVV10": -0.06, "optB88-vdW": 0.01, "BEEF-vdW": 0.16}], "agreement": {"margin": 0.3, "all methods": {"on_each_member's_sign": {"agree": 4, "disagree": 0, "too_close_to_tell": 4}, "on_each_pair's_order": {"agree": 22, "disagree": 0, "too_close_to_tell": 6}}, "r²SCAN+rVV10 against rev-vdW-DF2": {"on_each_member's_sign": {"agree": 4, "disagree": 0, "too_close_to_tell": 4}, "on_each_pair's_order": {"agree": 22, "disagree": 0, "too_close_to_tell": 6}, "mean_difference": -0.03, "mean_absolute_difference_as_percent_of_the_mean_size": 6.8, "mean_absolute_difference_in_changes_between_members_as_percent_of_their_mean_size": 3.2}, "optB88-vdW against rev-vdW-DF2": {"on_each_member's_sign": {"agree": 4, "disagree": 0, "too_close_to_tell": 4}, "on_each_pair's_order": {"agree": 22, "disagree": 0, "too_close_to_tell": 6}, "mean_difference": 0.0438, "mean_absolute_difference_as_percent_of_the_mean_size": 8.5, "mean_absolute_difference_in_changes_between_members_as_percent_of_their_mean_size": 3.0}, "BEEF-vdW against rev-vdW-DF2": {"on_each_member's_sign": {"agree": 4, "disagree": 0, "too_close_to_tell": 4}, "on_each_pair's_order": {"agree": 22, "disagree": 0, "too_close_to_tell": 6}, "mean_difference": 0.147, "mean_absolute_difference_as_percent_of_the_mean_size": 28.5, "mean_absolute_difference_in_changes_between_members_as_percent_of_their_mean_size": 5.6}}}]}